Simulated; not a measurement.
{"series": "Pairs of Zn on a site of Al with a defect on a site of Al in α-Al2O3, at the charge 0", "what_changes": "the partner", "about": "These values are gathered from the members' own records, and the series may have further members that aren't given here. A pair of members is compared in the methods that have both. The methods disagree on it if two put it in opposite orders, each by more than any stated margin, and it's otherwise too close to tell if one is within that margin. Signs are counted likewise. A percentage is null where the mean size is within the margin. Agreement between methods doesn't show that they're right.", "quantities": [{"quantity": "the relaxation volume, in Å³", "methods_and_checks": ["Plane-wave PAW DFT, from supercells' stresses, with each method on its own lattice. Against measurements, and as a share of their mean size, HSE06 missed the volumes of 12 dopants in Si, Ge, GaAs and diamond by 20% on average, the pressure shifts of 16 levels in Si, Ge, GaAs and InP by 19%, and the traceless dipoles of 6 defects in Si and diamond by 26%, with every clear sign right. Most of those levels' shifts are largely the band's own. No other host was checked, and so no oxide or nitride."], "members": [{"member": "C on a site of Al", "HSE06": 6.5, "DD-r²SCAN": 6.0, "r²SCAN": 6.2}, {"member": "Ca on a site of Al", "HSE06": 18.6, "DD-r²SCAN": 17.9, "r²SCAN": 18.2}, {"member": "Ge on a site of Al", "HSE06": 6.3, "DD-r²SCAN": 5.9, "r²SCAN": 6.2}, {"member": "Hf on a site of Al", "HSE06": 15.7, "DD-r²SCAN": 15.4, "r²SCAN": 15.4}, {"member": "La on a site of Al", "HSE06": 22.2, "DD-r²SCAN": 22.3, "r²SCAN": 22.2}, {"member": "Mg on a site of Al", "HSE06": 9.0, "DD-r²SCAN": 10.4, "r²SCAN": 8.1}, {"member": "Si on a site of Al", "HSE06": 1.9, "DD-r²SCAN": 1.8, "r²SCAN": 1.9}, {"member": "Y on a site of Al", "HSE06": 17.9, "DD-r²SCAN": 17.8, "HSEsol": 16.8}, {"member": "Zn on a site of Al", "HSE06": 10.2, "DD-r²SCAN": 11.1, "r²SCAN": 8.6, "HSEsol": 8.8}, {"member": "Zr on a site of Al", "HSE06": 16.0, "DD-r²SCAN": 15.8, "r²SCAN": 16.0, "HSEsol": 15.3}], "agreement": {"margin": 0.7, "all methods": {"on_each_member's_sign": {"agree": 10, "disagree": 0}, "on_each_pair's_order": {"agree": 41, "disagree": 0, "too_close_to_tell": 4}}, "DD-r²SCAN against HSE06": {"on_each_member's_sign": {"agree": 10, "disagree": 0}, "on_each_pair's_order": {"agree": 41, "disagree": 0, "too_close_to_tell": 4}, "mean_difference": 0.01, "mean_absolute_difference_as_percent_of_the_mean_size": 3.8, "mean_absolute_difference_in_changes_between_members_as_percent_of_their_mean_size": 9.1}, "r²SCAN against HSE06": {"on_each_member's_sign": {"agree": 9, "disagree": 0}, "on_each_pair's_order": {"agree": 33, "disagree": 0, "too_close_to_tell": 3}, "mean_difference": -0.4, "mean_absolute_difference_as_percent_of_the_mean_size": 3.4, "mean_absolute_difference_in_changes_between_members_as_percent_of_their_mean_size": 7.0}, "HSEsol against HSE06": {"on_each_member's_sign": {"agree": 3, "disagree": 0}, "on_each_pair's_order": {"agree": 3, "disagree": 0}, "mean_difference": -1.07, "mean_absolute_difference_as_percent_of_the_mean_size": 7.3, "mean_absolute_difference_in_changes_between_members_as_percent_of_their_mean_size": 9.1}}}]}